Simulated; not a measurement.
{"formula": "Y2RhIr3Si4", "space_group": "P-4m2", "property": "orbital make-up of the electronic states", "method": {"name": "r²SCAN, with Löwdin's projections of the states", "program": "our DFT code", "known_error": "In our tests on 61 crystals, our DFT code and VASP agreed within 0.05 eV on a centre and 1 point on a share nine times in ten, but another choice of orbitals often changes a share by 10 to 60% of itself, and typically moves a centre by 0.1 eV, or by 0.3 for an early metal's d and 0.7 for a metal's p."}, "notes": ["Our DFT code projects the states on free atoms' orbitals, made orthogonal by Löwdin's method, and our own script averages over energy, so counts and shares are approximate.", "A shell's centre is the mean energy of the middle 80% of its filled states, over all its element's atoms, and its marks are the means around their 10% and 90% points. Its count includes its share of the bonds, so a formally empty shell has one too.", "Energies are from the Fermi level, and states are counted down to −12 eV, or −17 for Y 4d and Si 3p. A shell may have gaps between its marks, so its centre is a mean and needn't be a level. Weight in a distant band can pull a mark far out, and the centre too.", "Densities of states are of both spins, and are converged to about 5%, except beside narrow peaks and in dips. Those at the Fermi level are averaged over about 0.1 eV, so beside a steep edge they take in its tail.", "The rest of the states lies in shells that aren't named, such as most elements' outer s, or in no orbital, as between the atoms. Most metals' empty p shells aren't projected on, so their neighbours' counts and shares take in part of that weight.", "The d shell of Y is wide enough to take in part of the neighbours' states, so its weight in the filled states and at the Fermi level can be too high.", "These states are calculated without spin–orbit coupling, which would split Ir 5d."], "structure": {"cell": {"a": 4.056, "c": 9.943}, "sites": [["Y", "2g", 0, 0.5, 0.2506], ["Rh", "1a", 0, 0, 0], ["Ir", "1b", 0.5, 0.5, 0], ["Ir", "1c", 0.5, 0.5, 0.5], ["Ir", "1d", 0, 0, 0.5], ["Si", "2g", 0, 0.5, 0.628], ["Si", "2g", 0, 0.5, 0.8728]], "relaxed_in": "r²SCAN", "starting_structure": "a guess, made by putting other elements into another crystal's structure, and relaxing or resizing it with learned potentials"}, "values": {"filled_shells": {"Y 4d": {"electrons_per_atom": 2.1, "centre_eV": -3.17, "lower_mark_eV": -8.4, "upper_mark_eV": -0.5}, "Rh 4d": {"electrons_per_atom": 8.4, "centre_eV": -3.58, "lower_mark_eV": -6.0, "upper_mark_eV": -1.7}, "Ir 5d": {"electrons_per_atom": 8.1, "centre_eV": -3.85, "lower_mark_eV": -6.5, "upper_mark_eV": -1.7}, "Si 3p": {"electrons_per_atom": 2.8, "centre_eV": -4.55, "lower_mark_eV": -7.5, "upper_mark_eV": -1.5}}, "states_at_the_fermi_level_per_eV_per_atom": 0.37, "mean_states_per_eV_per_atom_in_ranges_from_the_fermi_level": {"−1.5 to 0 eV": 0.38, "−0.3 to 0 eV": 0.29, "0 to 0.3 eV": 0.33, "0 to 1.5 eV": 0.45}, "shares_at_the_fermi_level_percent": {"Y 4d": 32, "Ir 5d": 25, "Si 3p": 22, "Rh 4d": 9, "the rest": 12}, "states_at_the_fermi_level_per_eV_per_atom_of_its_element": {"Y 4d": 0.59, "Rh 4d": 0.33, "Ir 5d": 0.31, "Si 3p": 0.2}}, "ground_state": {"method": "r²SCAN", "program": "our DFT code", "energy_above_hull_meV_per_atom": 0, "magnetic_order": "none"}, "notes_on_the_results": {"notes": ["Within 1.5 eV of the Fermi level the density of states, per eV and atom and averaged over about 0.1 eV, is highest (0.70) at −1.45 eV. Within 1.5 eV of the Fermi level it is lowest (0.26) at −0.20 eV."]}, "run_times": {"this_property": ["Our DFT code, r²SCAN single point with density of states (10 atoms, 324 k-points, 1,792-point k-mesh for the density of states): 27 s on 16 vCPUs (AMD EPYC)."]}}